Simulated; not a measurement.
{"material": "amorphous Ge₁₈Si₁₇Se₆₅", "family": "chalcogenide glasses", "design": {"Ge": 18, "As": 0, "Sb": 0, "Si": 17, "Ga": 0, "chalcogens": {"Se": 100}}, "nominal_atomic_percent": {"Ge": 18, "Si": 17, "Se": 65.0}, "method": "One small cell of this glass, which a learned potential quenched from the melt. r²SCAN-D3 in the DFT code relaxed the atoms without spin, in a cell whose volume the potential had set, and HSE06 was run on the result. A gap lies between a cell's highest filled and lowest empty levels at Γ. The gap without tail states leaves about four orbitals per hundred atoms out of each band. The formation energy is from the elements' crystals, with no correction. The quench is many orders of magnitude faster than any real melt's, and the glass has no hydrogen or pores, so a deposited film may be denser or lighter. This composition may crystallise or unmix when it is really melted. In tests r²SCAN-D3 lowered the potential's resting cells by 20 to 75 meV/atom, so the potential's structures are approximate.", "check_against_measurements": "None of these values has been checked against measurements.", "atoms_in_the_cell": {"Ge": 14, "Se": 52, "Si": 14}, "shows_crystalline_order": false, "formation_energy_ev_per_atom": -0.295, "r2scan_gap_ev": 1.044, "r2scan_gap_without_tail_states_ev": 1.963, "hse06_gap_ev": 1.496, "hse06_gap_without_tail_states_ev": 2.57, "relaxation": {"converged": true, "steps": 22, "energy_change_ev": -2.893, "largest_force_left_ev_per_angstrom": 0.056}, "structure_from_the_learned_potential": {"cubic_cell_side_angstrom": 13.737, "positions_angstrom": {"Ge": [[7.062, 0.085, 11.365], [6.089, 0.547, 2.994], [4.678, 8.445, 9.164], [6.565, 10.671, 5.83], [1.198, 13.624, 7.303], [13.13, 0.803, 4.882], [10.524, 10.703, 4.838], [12.045, 13.094, 12.676], [0.818, 4.842, 3.17], [7.021, 7.26, 9.663], [0.422, 6.095, 6.637], [1.6, 12.876, 3.351], [1.327, 12.778, 13.503], [8.543, 12.636, 0.469]], "Se": [[0.306, 6.166, 12.138], [5.335, 4.42, 5.605], [6.311, 13.029, 13.426], [7.559, 1.687, 4.6], [0.136, 1.111, 12.81], [0.86, 8.374, 6.27], [13.174, 11.368, 0.141], [2.614, 4.189, 1.756], [7.86, 6.222, 7.642], [1.654, 4.549, 5.366], [5.186, 12.479, 5.065], [11.848, 6.13, 6.132], [2.288, 12.339, 11.383], [13.019, 13.26, 2.911], [5.374, 0.367, 9.733], [2.413, 8.781, 10.31], [0.869, 7.126, 2.487], [1.959, 10.706, 4.271], [11.1, 9.699, 7.015], [6.11, 3.882, 1.956], [4.534, 7.07, 3.45], [9.105, 10.336, 0.594], [7.957, 11.678, 7.439], [5.505, 10.251, 1.754], [8.744, 8.908, 9.904], [12.341, 12.82, 10.307], [1.359, 1.478, 9.103], [1.324, 5.386, 8.728], [2.964, 13.199, 1.433], [12.614, 3.577, 2.653], [4.731, 9.224, 6.467], [5.342, 10.635, 10.092], [10.174, 0.502, 13.597], [8.059, 9.338, 4.355], [2.517, 11.746, 7.877], [7.84, 2.514, 7.795], [8.763, 12.316, 10.7], [7.707, 2.361, 11.516], [8.719, 5.222, 3.933], [10.73, 4.898, 10.636], [12.635, 13.289, 6.832], [11.936, 2.835, 4.804], [12.531, 8.088, 9.635], [8.195, 12.74, 2.89], [5.051, 4.133, 9.251], [1.904, 0.918, 5.123], [7.595, 7.366, 1.078], [11.909, 9.054, 3.649], [3.904, 7.341, 13.728], [7.204, 5.831, 11.613], [10.542, 7.598, 12.889], [9.419, 4.223, 0.322]], "Si": [[6.551, 4.372, 7.542], [7.691, 10.503, 2.396], [0.638, 0.065, 10.737], [0.852, 7.142, 10.124], [7.949, 5.212, 1.777], [12.361, 8.33, 5.747], [6.945, 3.794, 4.092], [3.514, 11.131, 5.907], [2.988, 6.444, 1.882], [6.458, 2.37, 9.602], [11.971, 6.681, 11.352], [9.392, 5.709, 12.293], [7.526, 10.773, 9.501], [5.43, 7.962, 1.572]]}}, "structure_relaxed_by_dft": {"cubic_cell_side_angstrom": 13.737, "positions_angstrom": {"Ge": [[7.265, 13.68, 11.159], [6.08, 0.575, 2.92], [4.417, 8.318, 9.108], [6.49, 10.901, 5.776], [0.466, 13.146, 7.763], [13.056, 1.035, 4.764], [10.662, 10.828, 4.911], [11.903, 12.348, 12.596], [0.796, 4.935, 3.535], [6.789, 7.11, 9.65], [0.459, 6.216, 7.01], [1.432, 13.263, 3.19], [1.35, 12.91, 13.523], [8.594, 12.614, 0.469]], "Se": [[0.4, 6.227, 12.464], [5.106, 3.953, 5.441], [6.459, 13.139, 13.337], [7.811, 1.734, 4.156], [13.483, 0.716, 12.444], [0.893, 8.469, 6.531], [13.651, 11.237, 0.471], [2.589, 4.078, 2.218], [7.357, 6.304, 7.362], [1.547, 4.547, 5.733], [5.222, 12.909, 5.159], [11.872, 6.276, 6.601], [2.754, 12.753, 11.629], [12.857, 13.512, 2.762], [5.561, 0.249, 9.563], [2.74, 8.643, 10.906], [0.992, 7.173, 2.789], [1.997, 11.011, 3.731], [11.154, 9.957, 7.136], [6.022, 3.924, 1.778], [4.693, 7.005, 3.634], [9.109, 10.297, 0.736], [7.908, 11.747, 7.434], [5.387, 10.199, 1.653], [8.687, 8.628, 9.483], [13.36, 11.957, 9.652], [1.265, 1.341, 8.944], [1.472, 5.51, 9.033], [2.756, 0.206, 1.347], [12.412, 4.019, 2.944], [4.554, 9.589, 6.057], [5.378, 10.466, 10.006], [10.387, 0.257, 0.049], [7.925, 9.46, 4.386], [2.356, 11.728, 7.461], [7.946, 2.616, 7.598], [8.856, 11.989, 10.634], [8.017, 2.178, 11.24], [8.478, 5.3, 3.925], [11.008, 4.845, 10.77], [12.218, 13.498, 6.571], [11.82, 3.018, 4.95], [12.791, 8.228, 9.95], [8.017, 12.685, 2.837], [5.038, 3.884, 9.133], [1.716, 1.152, 4.9], [7.524, 7.398, 1.009], [11.897, 8.995, 3.859], [3.798, 7.178, 0.244], [7.346, 5.554, 11.492], [10.504, 7.637, 12.799], [9.514, 4.333, 0.396]], "Si": [[6.397, 4.279, 7.321], [7.517, 10.457, 2.373], [0.896, 13.582, 10.601], [1.045, 7.235, 10.496], [7.895, 5.245, 1.71], [12.375, 8.446, 6.004], [6.8, 3.748, 3.937], [3.382, 11.464, 5.459], [3.025, 6.321, 2.207], [6.639, 2.27, 9.417], [12.121, 6.709, 11.507], [9.468, 5.667, 12.235], [7.531, 10.538, 9.395], [5.398, 7.889, 1.686]]}}, "run_times": ["a learned potential's quench at 0.5 K/ps in LAMMPS, 4 melts to a run, 4 runs (400 atoms): 5,835 to 7,990 s each on 4 vCPUs (AMD EPYC).", "a learned potential's quench of 6 small cells in LAMMPS (80 atoms): 318 s on 4 vCPUs (AMD EPYC).", "r²SCAN-D3 relaxation, 6 runs (78 to 82 atoms): 130 to 655 s each on 16 vCPUs (AMD EPYC, Intel Xeon).", "r²SCAN-D3 single point, 6 runs (78 to 82 atoms): 11 to 18 s each on 16 vCPUs (AMD EPYC, Intel Xeon).", "HSE06 single point, 6 runs (78 to 82 atoms): 26 to 86 s each on 16 vCPUs (AMD EPYC, Intel Xeon)."]}